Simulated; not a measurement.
{"formula": "Y2NiSb", "space_group": "Pnma", "property": "Bader charges", "method": {"name": "r²SCAN, with Bader's analysis of the density", "program": "our DFT code", "known_error": "In our tests on over 100 crystals, our DFT code's and VASP's mean charges of an element differed by 0.01 e in the median, and by about 0.3 e at most, in perchlorates, where our DFT code's match a calculation with all the electrons."}, "notes": ["A Bader charge is not an oxidation state: in a salt it's usually smaller, and in an alloy it also counts how the atoms share the space.", "Our own script averages the atoms' charges, and gives any maximum of the density on a bond between two like atoms of a non-metal or metalloid to those atoms.", "Electrons between the atoms, as in an electride, count as an atom's unless the density has a maximum there.", "The values leave out spin–orbit coupling."], "caution": "The crystal's structure or ground state is in some doubt; see the notes after the results.", "structure": {"cell": {"a": 7.861, "b": 4.292, "c": 11.473}, "sites": [["Y", "4c", 0.0363, 0.25, 0.1998], ["Y", "4c", 0.2845, 0.25, 0.9501], ["Ni", "4c", 0.4296, 0.25, 0.5238], ["Sb", "4c", 0.1653, 0.25, 0.6598]], "relaxed_in": "r²SCAN", "starting_structure": "a guess, made by putting other elements into another crystal's structure, and relaxing or resizing it with learned potentials"}, "values": {"mean_charges_e": {"Y": 1.53, "Ni": -1.23, "Sb": -1.83}, "mean_basin_volumes_Å3": {"Y": 18.2, "Ni": 20.3, "Sb": 40.1}}, "ground_state": {"method": "r²SCAN", "program": "our DFT code", "energy_above_hull_meV_per_atom": 6, "magnetic_order": "ferromagnetic", "kind_of_order_is_decided_in_this_method": false}, "notes_on_the_results": {"notes": ["The remaining notes are on the crystal's structure and ground state.", "The magnetic order is undecided, since a rougher run with opposed spins, which are slight within the atomic spheres, ended near or below parallel spins and wasn't followed up. DFT often gives a metal weak moments that the real one lacks, so this one's may not be real."]}, "run_times": {"this_property": ["Our DFT code, r²SCAN single point with Bader charges (16 atoms, 240 k-points, spin-polarised): 1.9 min on 16 vCPUs (AMD EPYC)."]}}